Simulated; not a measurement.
{"title": "Ordered monolayers of R–COOH (R = dodecyl) on bare anatase TiO₂(101)", "method": "Plane-wave PAW DFT in VASP 6.6.1, at 0 K with no vibrations. rev-vdW-DF2 relaxed the structures, and r²SCAN+rVV10, optB88-vdW and BEEF-vdW are single points on those. The three vdW-DFs use VASP's recommended PAW datasets at 500 eV, and r²SCAN+rVV10 harder ones at 600 eV. The single points have real-space projectors, a dipole correction and on a metal a finer mesh of k-points than the relaxations. Smearing is Gaussian, of 0.15 eV on a metal and otherwise 0.03, and energies are extrapolated to none. At each density, rigid molecules with extended chains were packed from random starts, the learned potential PET-MAD-S with D3 relaxed and varied the best of those, and DFT relaxed the lowest few. The free molecule is the lowest of up to four conformers, with its chain extended. A second search on the potential began from the lowest arrangements of the heads and their protons that it had found with ethyl tails.", "known_errors": "This kind of calculation missed our marks against measured monolayers, each of which was compared at its measured density, or else at the one with the lowest energy per molecule. For 33 layers the change of work function was off by 0.5 to 0.6 eV (69 to 87%, by the functional), mostly too negative, which is about as poor as guessing one value. Only 8 of those were measured from a clean face, and there rev-vdW-DF2 was off by 0.4 eV (56%). The tilts of 22 were off by 23° (109%), mostly too large. The thicknesses of 13 were off by 18%, and the densities of 18 by 19%, both mostly too small. The energies are unchecked. A second, harder search of 55 random layers found a packing over 0.1 eV lower for 3 of them, by up to 0.3 eV (16%). It moved their changes of work function, which depend strongly on the packing, by about 0.14 eV (12%) on average, and by up to 1.6 eV. Finer k-points moved 16 layers' energies by at most 0.02 eV (0.3% on average). The layer is a perfect crystal with at most three molecules in its cell, on a flat face. So small a cell can space the heads unevenly, which overstates a layer's crowding. A real layer has disordered chains, domains and pinholes, and may rebuild the face, as thiolates do on Cu, Ag and Au by binding adatoms. The search started from the stated form of the head, with acidic protons free to move, so another form may be lower. No barrier to forming the layer, or to its falling apart, was calculated. The energies leave out the entropy that a gas loses on binding, and any solvent, so they don't by themselves say which density forms. ", "face": {"name": "bare anatase TiO₂(101)", "made": "The slab was cut from the bulk crystal, with 4 corrugated layers, of which the lowest is held. Its back is bare and relaxed. It keeps the lattice constants of r²SCAN+rVV10, and was relaxed again in each layer's own cell."}, "molecule": {"formula": "C₁₃H₂₆O₂", "smiles": "OC(=O)CCCCCCCCCCCC", "R": "dodecyl"}, "equation": "R–COOH → RCOO* + H*", "notation": "* marks what is on the face, and a negative energy is downhill from the clean face and the gas. The H* is on one of the face's anions. A tilt is from the face's normal, and the thickness runs from the clean face's highest atom to each molecule's highest, both other than H, and is averaged over the cell's molecules. The change of work function is that of the vacuum level over the face, against that under the slab. It leaves out band bending.", "layers": [{"molecules_per_nm²": 5.17, "area_per_molecule_Å²": 19.3, "molecules_in_the_cell": 2, "k_points": "3×3", "energy_of_the_equation_per_molecule_eV": {"rev-vdW-DF2": -2.13, "r²SCAN+rVV10": -2.24, "optB88-vdW": -2.65, "BEEF-vdW": -1.64}, "energy_per_area_in_rev-vdW-DF2_eV_per_nm²": -11.0, "change_of_work_function_eV": {"rev-vdW-DF2": -1.05, "r²SCAN+rVV10": -1.0, "optB88-vdW": -1.04, "BEEF-vdW": -0.94}, "tilt_of_each_tail_degrees": [21, 22], "thickness_Å": 16.6, "gauche_bonds_within_the_cell's_tails": 0, "each_molecule's_bonds_to_the_face_Å": ["O–Ti 1.97", "O–Ti 1.94"], "packings_relaxed_with_the_potential": 480, "DFT's_other_packings_above_it_eV_per_molecule": [0.01, 0.1]}, {"molecules_per_nm²": 3.45, "area_per_molecule_Å²": 29.0, "molecules_in_the_cell": 2, "k_points": "2×3", "energy_of_the_equation_per_molecule_eV": {"rev-vdW-DF2": -2.17, "r²SCAN+rVV10": -2.34, "optB88-vdW": -2.69, "BEEF-vdW": -1.66}, "energy_per_area_in_rev-vdW-DF2_eV_per_nm²": -7.5, "change_of_work_function_eV": {"rev-vdW-DF2": -1.15, "r²SCAN+rVV10": -1.13, "optB88-vdW": -1.14, "BEEF-vdW": -1.07}, "tilt_of_each_tail_degrees": [48, 57], "thickness_Å": 11.2, "gauche_bonds_within_the_cell's_tails": 0, "each_molecule's_bonds_to_the_face_Å": ["O–Ti 2.01", "O–Ti 2.02, O–Ti 2.10"], "packings_relaxed_with_the_potential": 476, "DFT's_other_packings_above_it_eV_per_molecule": [0.1, 0.13]}, {"molecules_per_nm²": 2.58, "area_per_molecule_Å²": 38.7, "molecules_in_the_cell": 1, "k_points": "3×3", "energy_of_the_equation_per_molecule_eV": {"rev-vdW-DF2": -2.15, "r²SCAN+rVV10": -2.35, "optB88-vdW": -2.68, "BEEF-vdW": -1.69}, "energy_per_area_in_rev-vdW-DF2_eV_per_nm²": -5.6, "change_of_work_function_eV": {"rev-vdW-DF2": -1.13, "r²SCAN+rVV10": -1.13, "optB88-vdW": -1.13, "BEEF-vdW": -1.06}, "tilt_of_each_tail_degrees": [63], "thickness_Å": 8.8, "gauche_bonds_within_the_cell's_tails": 0, "each_molecule's_bonds_to_the_face_Å": ["O–Ti 2.06, O–Ti 2.09"], "packings_relaxed_with_the_potential": 240, "DFT's_other_packings_above_it_eV_per_molecule": [0.09, 0.09]}], "between_the_densities": {"molecules_per_nm²_with_the_lowest_energy_per_molecule": {"rev-vdW-DF2": 3.45, "r²SCAN+rVV10": 2.58, "optB88-vdW": 3.45, "BEEF-vdW": 2.58}, "one_density_is_within_0.05_eV_of_the_lowest_in_every_method": true, "energy_of_each_added_molecule_eV": {"from 2.58 to 3.45 per nm²": {"rev-vdW-DF2": -2.2, "r²SCAN+rVV10": -2.3, "optB88-vdW": -2.7, "BEEF-vdW": -1.6}, "from 3.45 to 5.17 per nm²": {"rev-vdW-DF2": -2.1, "r²SCAN+rVV10": -2.1, "optB88-vdW": -2.6, "BEEF-vdW": -1.6}}, "note": "An added molecule's energy is a small difference between two layers, which magnifies their errors several times."}, "structure_of_one_layer": {"molecules_per_nm²": 5.17, "cell_Å": [[1.888, 5.124, 0.0], [-7.55, 0.0, 0.0], [0.0, 0.0, 48.0]], "atoms_Å": ["O -3.78 1.53 1.00 held", "Ti -3.78 3.12 1.88 held", "O -5.66 3.63 1.66 held", "O -3.78 5.08 2.40 held", "Ti -3.78 0.34 2.41 held", "O -3.78 2.17 3.38 held", "O -5.67 5.04 4.48", "Ti -0.00 1.65 5.32", "O -5.66 2.07 5.40", "O -0.00 3.57 5.99", "Ti -5.66 3.93 6.08", "O -0.00 0.64 6.89", "O -5.66 3.56 8.05", "Ti -0.00 0.25 8.81", "O -5.67 0.65 8.93", "O -0.01 2.12 9.55", "Ti -5.67 2.49 9.68", "O -5.66 4.34 10.41", "O -5.70 2.16 11.62", "Ti -5.66 4.03 12.32", "O 0.01 4.42 12.44", "O 0.01 0.71 13.18", "Ti -5.65 1.14 13.29", "O -5.61 2.95 13.95", "O -0.00 1.53 1.00 held", "Ti -0.00 3.12 1.88 held", "O -1.89 3.63 1.66 held", "O -0.00 5.08 2.40 held", "Ti -0.00 0.34 2.41 held", "O -0.00 2.17 3.38 held", "O -1.89 5.04 4.49", "Ti -3.78 1.65 5.32", "O -1.89 2.07 5.40", "O -3.78 3.57 5.99", "Ti -1.89 3.93 6.09", "O -3.77 0.64 6.89", "O -1.90 3.56 8.06", "Ti -3.78 0.25 8.82", "O -1.89 0.65 8.94", "O -3.78 2.12 9.57", "Ti -1.89 2.50 9.69", "O -1.89 4.34 10.42", "O -1.87 2.18 11.64", "Ti -1.89 4.03 12.34", "O -3.77 4.42 12.42", "O -3.78 0.74 13.12", "Ti -1.88 1.11 13.27", "O -1.88 2.96 13.98", "O -3.72 5.61 15.14", "C -4.23 5.02 16.17", "O -4.92 3.96 16.10", "C -4.00 5.65 17.53", "C -3.99 4.60 18.64", "C -3.95 5.16 20.07", "C -3.96 4.02 21.08", "C -3.99 4.42 22.55", "C -3.97 3.20 23.46", "C -4.03 3.50 24.96", "C -3.99 2.22 25.80", "C -4.05 2.46 27.31", "C -4.01 1.16 28.12", "C -4.08 1.38 29.63", "C -4.06 0.07 30.42", "H -3.08 6.25 17.49", "H -4.83 6.38 17.67", "H -4.89 3.97 18.54", "H -3.13 3.92 18.49", "H -4.83 5.83 20.24", "H -3.05 5.79 20.21", "H -3.07 3.38 20.90", "H -4.84 3.37 20.87", "H -3.12 5.07 22.78", "H -4.89 5.03 22.76", "H -3.06 2.60 23.25", "H -4.83 2.54 23.20", "H -4.95 4.07 25.19", "H -3.18 4.15 25.24", "H -4.83 1.56 25.50", "H -3.07 1.65 25.56", "H -4.97 3.02 27.56", "H -3.21 3.11 27.62", "H -4.86 0.51 27.81", "H -3.10 0.60 27.87", "H -3.22 2.01 29.94", "H -4.99 1.95 29.88", "H -4.10 0.25 31.51", "H -3.15 -0.51 30.21", "H -4.92 -0.56 30.16", "O -1.94 0.59 15.14", "C -1.99 1.14 16.33", "O -1.94 2.37 16.51", "C -2.10 0.13 17.45", "C -2.09 0.66 18.88", "C -2.11 -0.51 19.87", "C -2.11 -0.12 21.35", "C -2.09 -1.36 22.25", "C -2.13 -1.07 23.75", "C -2.10 -2.35 24.59", "C -2.15 -2.11 26.10", "C -2.11 -3.41 26.91", "C -2.18 -3.21 28.42", "C -2.13 -4.52 29.20", "C -2.17 -4.33 30.72", "H -3.01 -0.47 17.25", "H -1.27 -0.59 17.29", "H -1.20 1.29 19.04", "H -2.96 1.32 19.05", "H -1.23 -1.16 19.67", "H -3.00 -1.14 19.66", "H -2.99 0.50 21.58", "H -1.22 0.51 21.57", "H -2.96 -2.00 21.99", "H -1.20 -1.96 22.02", "H -3.04 -0.48 24.00", "H -1.27 -0.42 24.03", "H -1.18 -2.92 24.35", "H -2.94 -2.99 24.29", "H -1.31 -1.46 26.41", "H -3.07 -1.55 26.35", "H -1.19 -3.97 26.65", "H -2.95 -4.06 26.59", "H -1.34 -2.56 28.74", "H -3.10 -2.66 28.68", "H -2.98 -5.16 28.89", "H -1.22 -5.08 28.92", "H -2.14 -5.29 31.25", "H -3.09 -3.81 31.03", "H -1.32 -3.73 31.07", "H -1.88 2.99 15.00", "H -5.29 3.39 14.88"]}, "run_times": ["rev-vdW-DF2 relaxation of a molecule in VASP, with the learned potential PET-MAD-S choosing the steps, 2 runs (41 atoms): 335 to 336 s each on 32 vCPUs (AMD EPYC).", "single points of a molecule in VASP, in rev-vdW-DF2, optB88-vdW, BEEF-vdW (41 atoms): 373 s on 32 vCPUs (AMD EPYC).", "single points of a molecule in VASP, in r²SCAN+rVV10 (41 atoms): 443 s on 32 vCPUs (AMD EPYC).", "search over packings with the learned potential PET-MAD-S and D3, 12 runs (70 to 154 atoms): 796 to 2,427 s each on 32 vCPUs (AMD EPYC, Intel Xeon).", "rev-vdW-DF2 relaxation in VASP, with the learned potential PET-MAD-S choosing the steps, 12 runs (72 to 154 atoms): 538 to 2,179 s each on 32 vCPUs (AMD EPYC, Intel Xeon).", "rev-vdW-DF2 relaxation in VASP, with the learned potential PET-MAD-S choosing the steps, 3 runs (48 atoms): 1,276 to 5,595 s each on 16 vCPUs (AMD EPYC).", "single points in VASP, in rev-vdW-DF2, optB88-vdW, BEEF-vdW, 4 runs (72 to 154 atoms): 683 to 1,219 s each on 32 vCPUs (AMD EPYC).", "single points in VASP, in r²SCAN+rVV10, 5 runs (48 to 154 atoms): 847 to 2,097 s each on 32 vCPUs (AMD EPYC).", "single points in VASP, in rev-vdW-DF2, with spin, 3 runs (89 to 154 atoms): 721 to 1,486 s each on 32 vCPUs (AMD EPYC).", "single points in VASP, in rev-vdW-DF2, optB88-vdW, BEEF-vdW (48 atoms): 981 s on 16 vCPUs (AMD EPYC).", "search over packings with the learned potential PET-MAD-S and D3, 6 runs (59 to 89 atoms): 293 to 568 s each on 16 vCPUs (AMD EPYC, Intel Xeon)."]}